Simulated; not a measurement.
{"property": "segregation of a dopant, solute or vacancy to a planar fault", "host": "W", "host_structure": "bcc", "fault": "top of the slip by 1/2[1 -1 1] on (1 1 0)", "guest": "Y on a site of W", "series": ["Guests on sites of W at the top of the slip by 1/2[1 -1 1] on (1 1 0) in bcc W"], "definition": "A segregation energy is that of the cell with the guest at a site, less that with it at the reference, 10.2 Å from the fault's middle. A negative one means that the fault binds the guest. The crystal has slipped by 0.50 of the vector, where its energy is highest, so a negative one lowers the barrier to slip.", "method": "r²SCAN, with plane waves and PAW, in a fixed periodic cell of 120 sites, in which the faults lie 23 Å apart and the guest 9.0 Å from its images. The learned potential PET-MAD, which knows no charge, relaxed 15 starts, with the guest or its neighbours pushed off each site. r²SCAN relaxed every atom, from each ideal site, keeping each start's symmetry, with each atomic plane's centre held sideways. The plane waves faded out smoothly about a cutoff of 330 eV, with Gaussian smearing of 0.2 eV, and energies are taken to zero width. It was relaxed on 4×3×1 k-points, and its energy is on 7×6×2 (generalised). The DFT code's search for lower electronic states ran on each final structure, on the coarser mesh, and included magnetic ones. PBEsol and RPBE repeated the main sites as single points on r²SCAN's structures, at 330 and 330 eV. The structures were scaled by 0.995 for PBEsol and 1.009 for RPBE, which brings the pure host to that functional's own volume. There is no spin–orbit coupling, and no vibration or temperature. Neighbours are listed out to 3.35 Å, or to 1.22 times the nearest one's distance if that is more.", "known_errors": "These segregation energies haven't been checked against measurements. Wider or longer cells, or denser k-meshes, moved the energies of ten substitutional solutes in nonmagnetic elemental metals by 0.005 eV (5%) on average, and at most by 0.02. Larger cells weren't tried in compounds. A search with three times the starts and no symmetry changed one of 13 cases drawn at random, none of them an interstitial, by over 0.01 eV. That was Ni in TiN, by 0.06, which can leave its site in several directions. A metal's expansion is an estimate, corrected by the finer mesh's stress and a guessed stiffness, and can differ by 0.05 Å from its relaxed structure's.", "segregation_energy_on_the_site_nearest_the_fault's_middle_eV": {"r2SCAN": -0.881, "PBEsol": -0.708, "RPBE": -0.733}, "agreement": "The methods agree on the sign. They span 0.173, or 22% of their mean size.", "sites": [{"height_ang": -1.22, "segregation_energy_eV": {"r2SCAN": -0.881, "PBEsol": -0.708, "RPBE": -0.733}, "r2SCAN": {"without_the_guest": {"neighbours_ang": "6 W at 2.744, 2 W at 2.796, 4 W at 3.169", "bader_charge_e": 0.0}, "neighbours_ang": "2 W at 2.824, 2 W at 2.837, 2 W at 2.897, 1 W at 2.904, 1 W at 2.909, 2 W at 3.218, 2 W at 3.264", "move_off_the_site_ang": 0.13, "bader_charge_e": 1.31, "segregation_on_the_coarser_mesh_eV": -0.932}}, {"height_ang": -3.46, "segregation_energy_eV": {"r2SCAN": 0.011, "PBEsol": 0.055, "RPBE": 0.043}, "r2SCAN": {"without_the_guest": {"neighbours_ang": "2 W at 2.738, 6 W at 2.744, 2 W at 3.164, 4 W at 3.169", "bader_charge_e": 0.0}, "neighbours_ang": "4 W at 2.812, 4 W at 2.830, 3 W at 3.194, 3 W at 3.200", "move_off_the_site_ang": 0.02, "bader_charge_e": 1.27, "segregation_on_the_coarser_mesh_eV": -0.009}}, {"height_ang": -5.69, "segregation_energy_eV": {"r2SCAN": 0.054}, "r2SCAN": {"without_the_guest": {"neighbours_ang": "2 W at 2.738, 6 W at 2.744, 4 W at 3.166, 2 W at 3.169", "bader_charge_e": 0.0}, "neighbours_ang": "6 W at 2.813, 2 W at 2.824, 2 W at 3.189, 4 W at 3.197", "move_off_the_site_ang": 0.01, "bader_charge_e": 1.28, "segregation_on_the_coarser_mesh_eV": 0.048}}, {"height_ang": -7.93, "segregation_energy_eV": {"r2SCAN": 0.018}, "r2SCAN": {"without_the_guest": {"neighbours_ang": "8 W at 2.745, 6 W at 3.169", "bader_charge_e": 0.0}, "neighbours_ang": "4 W at 2.814, 4 W at 2.820, 6 W at 3.196", "move_off_the_site_ang": 0.0, "bader_charge_e": 1.28, "segregation_on_the_coarser_mesh_eV": 0.011}}, {"height_ang": -10.18, "role": "the reference", "stands_at_eV": 0.0, "r2SCAN": {"without_the_guest": {"neighbours_ang": "8 W at 2.744, 6 W at 3.169", "bader_charge_e": 0.0}, "neighbours_ang": "4 W at 2.813, 4 W at 2.819, 6 W at 3.196", "move_off_the_site_ang": 0.0, "bader_charge_e": 1.28}}], "change_in_the_fault's_energy_for_each_percent_of_those_sites_mJ_per_m2": {"about": "It's an estimate for dilute guests spread at random, with no segregation. One part sums the energies on the 6 atomic planes of W nearest the fault, and is uncertain by about 2.4, from the reference alone. The other is from the clean fault's energies in the DFT code under biaxial strains of ±2%, as each per cent changes the lattice by +0.143%, taken as alike along all axes.", "r2SCAN": -34.1, "its_parts": {"from_the_sites": -36.8, "from_the_lattice": 2.7}}, "relaxation_volume_at_the_reference_from_the_cell's_pressure_r2SCAN_ang3": 6.9, "clean_fault_r2SCAN": {"energy_mJ_per_m2": 1942, "expansion_along_the_normal_ang": 0.18, "volume_for_each_site_ang3": 16.04}, "perfect_crystal_r2SCAN": {"space_group": "Im-3m (229)", "unstrained_cell_to_which_the_indices_refer": {"a_ang": 3.169, "b_ang": 3.169, "c_ang": 3.169, "alpha": 90.0, "beta": 90.0, "gamma": 90.0}, "bulk_modulus_at_fixed_shape_and_sites_GPa": 319}, "structures_r2SCAN": {"about": "The atoms are those nearest the guest, in Å from it, with z along the fault's normal.", "cell_ang": [[7.318, -5.175, 0.0], [1.83, 10.35, 0.0], [0.457, -1.294, 22.59]], "at_a_height_of_-1.22_ang": ["Y 0.000 0.000 0.000", "W 1.425 0.010 2.436", "W -1.427 -0.016 2.438", "W 2.835 0.013 -0.082", "W -2.837 -0.019 -0.083", "W 0.922 1.318 -2.407", "W -0.924 -1.322 -2.407", "W -0.948 2.741 -0.156", "W 0.945 -2.746 -0.154", "W 1.840 2.634 -0.149", "W -1.842 -2.635 -0.149", "W -1.829 1.291 -2.375", "W 1.827 -1.295 -2.375", "W 0.474 2.570 2.302", "W -0.476 -2.577 2.302", "W -2.278 2.553 2.291", "W 2.277 -2.556 2.291", "W -3.662 2.586 -0.154", "W 3.657 1.293 -2.389", "W -3.659 -1.298 -2.390", "W -0.010 3.893 -2.395", "W 0.008 -3.898 -2.395", "W -0.001 -0.002 -4.621", "W 3.208 2.582 2.293", "W -3.211 -2.587 2.292", "W 4.148 -0.004 2.345", "W -0.464 1.301 4.586", "W 0.462 -1.306 4.587"], "at_the_reference": ["Y 0.000 0.000 0.000", "W -0.942 2.650 -0.002", "W 0.940 -2.652 -0.002", "W 2.814 -0.005 -0.003", "W -2.815 0.003 -0.002", "W 0.939 1.326 -2.303", "W 0.939 1.326 2.303", "W -0.940 -1.328 2.303", "W -0.940 -1.329 -2.303", "W -1.840 1.301 -2.264", "W 1.840 -1.303 -2.264", "W 1.845 2.609 -0.002", "W -1.842 1.301 2.266", "W 1.841 -1.302 2.266", "W -1.846 -2.610 -0.002", "W 3.659 -2.588 -0.002", "W -0.003 3.890 -2.250", "W 3.669 1.294 -2.250", "W 3.669 1.293 2.251", "W -0.003 3.890 2.251", "W 0.002 -3.891 -2.250", "W -3.670 -1.295 -2.251", "W 0.002 -3.892 2.251", "W -3.670 -1.295 2.251", "W -0.001 -0.001 4.502", "W 0.000 -0.001 -4.504"]}, "run_times": ["r²SCAN relaxation of the perfect crystal, in the DFT code (1 atoms): 11 s on 8 vCPUs (AMD EPYC).", "r²SCAN single points of the perfect crystal, in the DFT code (10 atoms): 65 s on 8 vCPUs (AMD EPYC).", "r²SCAN relaxations and single points along a slip, in the DFT code (10 atoms): 634 s on 16 vCPUs (AMD EPYC).", "a search of a guest's sites and forms on the learned potential PET-MAD (120 atoms): 36 s on 16 vCPUs (AMD EPYC).", "r²SCAN runs of the wide cell without a guest, in the DFT code, 2 runs (120 atoms): 274 to 864 s each on 16 vCPUs (AMD EPYC, Intel Xeon).", "r²SCAN relaxation and single point of a guest at one site, in the DFT code, 5 runs (120 atoms): 1,135 to 2,777 s each on 16 vCPUs (AMD EPYC, AMD EPYC 9755, Intel Xeon, Intel Xeon 6975P-C).", "PBEsol search for the perfect crystal's volume, in the DFT code (1 atoms): 5 s on 8 vCPUs (AMD EPYC).", "PBEsol single points on r²SCAN's structures, in the DFT code, 3 runs (120 atoms): 818 to 843 s each on 16 vCPUs (Intel Xeon 6975P-C).", "RPBE search for the perfect crystal's volume, in the DFT code (1 atoms): 5 s on 8 vCPUs (AMD EPYC).", "RPBE single points on r²SCAN's structures, in the DFT code, 3 runs (120 atoms): 1,311 to 1,477 s each on 16 vCPUs (AMD EPYC 9755, Intel Xeon)."]}